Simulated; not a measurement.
{"material": "R-3m NaInS₂(10-14) on Fm-3m Mg₂Ge(111)", "family": "junctions of semiconductors and insulators", "design": {"substrate": "Mg2Ge", "film": "NaInS2", "fit": 1}, "method": "One abrupt interface between two stoichiometric slabs in vacuum, at 0 K, with the film strained to the substrate. Indices are on the axes of each space group's standard setting. Each crystal was relaxed beforehand in r²SCAN+rVV10 in VASP. The learned potential PET-MAD ranked its faces and endings, and with D3 chose the arrangement, and but for magnetic metals and some other magnets set the film's thinning and inner displacements and each slab's far face, which DFT holds as they are. r²SCAN+rVV10 in our DFT code (PAW, 480 eV, dipole correction) relaxed up to 6 Å on each side of the interface, and the same atoms of each slab alone, for up to three pairs of endings. The values are those of the pair with the highest work of separation less the cost of its two cuts, which is the potential's less what the bare slabs gain in DFT. Band edges are those of the unstrained bulk crystals in HSE06, plus any spin–orbit shift from r²SCAN in VASP, lined up by the atoms' potentials in each slab's middle, and followed to the interface along any field there.", "check_against_measurements": {"summary": "The valence offsets were compared with published measurements on 103 pairs, whatever face was measured, and the conduction offsets on 40, many of them derived from measured gaps. They were 0.91 and 0.93 eV off (root mean square). Half of the valence offsets were within 0.38 eV, but 19 missed by over 1 eV, and the worst by 3.9 eV. Sorted afterwards, those with a face that is said to be made neutral by a partly filled plane, or with a warning of a field, did no better than predicting no change, and those with a gap of over 6 eV were about 1.2 eV off. The work and the dipole are unchecked. About a fifth of the library was added after this comparison: most of its magnets, ordered alloys and semimetals, every crystal of over 24 atoms, and those with Pr, Nd or a noble gas.", "properties": {"valence offset": {"bar": "missed, with a mean error in a change of 0.92 eV, against a bar of 0.35 and 1.76 for predicting no change", "least_change_taken_as_resolved": "0.95 eV"}, "conduction offset": {"bar": "missed, with a mean error in a change of 0.70 eV, against a bar of 0.35 and 1.42 for predicting no change", "least_change_taken_as_resolved": "0.95 eV"}}}, "known_limit": "Our DFT code often warns that a k-mesh, which is shifted off Γ, lacks the crystal's symmetry. For 107 bulk crystals with that warning, the HSE06 gaps were within 0.1 eV of VASP's. Its effect on the slabs is untested.", "warnings": ["Nothing tests how far the two crystals would react in time, or whether this interface could be grown. Other faces, endings or oxygen contents can give very different values."], "substrate": {"formula": "Mg2Ge", "space_group": "Fm-3m", "lattice_lengths_A": [6.343, 6.343, 6.343], "face": "(111)", "cells_in_the_ending": 1, "outer_planes_before_relaxing": "Mg, Ge at 0.9 Å, Mg at 1.8 Å", "on_the_relaxed_bare_face": "each element's outermost atom lies at a depth of 0.0 Å for Mg and 0.7 Å for Ge", "hse06_gap_eV": 0.42, "r2scan_rvv10_gap_without_spin_orbit_coupling_eV": 0.39, "spin_orbit_coupling_included": true, "bare_ionisation_energy_eV": 3.28, "bare_electron_affinity_eV": 2.86}, "film": {"formula": "NaInS2", "space_group": "R-3m", "lattice_lengths_A": [3.808, 3.808, 19.697], "face": "(10-14)", "cells_in_the_ending": 1, "outer_planes_before_relaxing": "NaInS₂, NaInS₂ at 2.8 Å", "on_the_relaxed_bare_face": "each element's outermost atom lies at a depth of 0.0 Å for S, 0.2 Å for Na and 0.4 Å for In", "note": "The lattice lengths are the unstrained crystal's, and the bare levels the strained film's.", "hse06_gap_eV": 2.8, "r2scan_rvv10_gap_without_spin_orbit_coupling_eV": 2.29, "spin_orbit_coupling_included": true, "bare_ionisation_energy_eV": 6.07, "bare_electron_affinity_eV": 3.26}, "fit": "4 cells of NaInS₂(10-14) on 7 of Mg₂Ge(111), with [1-210] along [1-21], in 121.9 Å² and 259 atoms; the film is strained by +2.0% and −0.7% in the plane and −0.2% along its normal", "values": {"valence_offset_eV": -2.41, "conduction_offset_eV": -0.02, "work_of_separation_J_per_m2": 0.78, "shortest_distance_across_A": 2.46, "interface_dipole_eV": 0.38, "alignment": "between types I and II, as the two conduction edges are nearly level"}, "standard_errors": {}, "definitions": {"valence_offset_eV": "The film's valence edge less the substrate's.", "conduction_offset_eV": "The film's conduction edge less the substrate's.", "work_of_separation_J_per_m2": "The energy to part the interface into two relaxed slabs, with the film still strained.", "shortest_distance_across_A": "The shortest distance between an atom of the substrate and one of the film.", "interface_dipole_eV": "How far joining raises the film's levels against the substrate's, from where a common vacuum level puts them."}, "search": ["the learned potential PET-MAD, with D3's dispersion, relaxed 32 placings, and has a work of separation of 0.93 J/m² for this one", "Mg₂Ge ends, before relaxing and in one cell of its face, in Mg, Ge at 0.9 Å, Mg at 1.8 Å", "NaInS₂ ends, before relaxing and in one cell of its face, in NaInS₂, NaInS₂ at 2.8 Å"], "other_endings": [], "bonding": "shortest distance across 2.46 Å (S–Mg, the film's atom first); contacts within 1.17 times their covalent radii and 0.7 Å of both atoms' shortest: S–Mg 5.7 per nm² at 2.46–2.64 Å, In–Ge 1.6 per nm² at 3.01–3.06 Å, Na–Mg 2.5 per nm² at 3.13–3.27 Å, In–Mg 2.5 per nm² at 3.14–3.21 Å", "structure": {"cell_A": [[0.0, 7.768, 0.0], [-15.697, -3.884, 0.0], [0.0, 0.0, 56.0]], "symbols": "Mg Ge Mg Mg Ge Mg Mg Ge Mg Mg Ge Mg Mg Ge Mg Mg Ge Mg Mg Ge Mg Mg Ge Mg Mg Ge Mg Mg Ge Mg Mg Ge Mg Mg Ge Mg Mg Ge Mg Mg Ge Mg Mg Ge Mg Mg Ge Mg Mg Ge Mg Mg Ge Mg Mg Ge Mg Mg Ge Mg Mg Ge Mg Mg Ge Mg Mg Ge Mg Mg Ge Mg Mg Ge Mg Mg Ge Mg Mg Ge Mg Mg Ge Mg Mg Ge Mg Mg Ge Mg Mg Ge Mg Mg Ge Mg Mg Ge Mg Mg Ge Mg Mg Ge Mg Mg Ge Mg Mg Ge Mg Mg Ge Mg Mg Ge Mg Mg Ge Mg Mg Ge Mg Mg Ge Mg Mg Ge Mg Mg Ge Mg Mg Ge Mg Mg Ge Mg Mg Ge Mg Mg Ge Mg Mg Ge Mg S Na In S S Na In S S Na In S S Na In S S Na In S S Na In S S Na In S S Na In S S Na In S S Na In S S Na In S S Na In S S Na In S S Na In S S Na In S S Na In S S Na In S S Na In S S Na In S S Na In S S Na In S S Na In S S Na In S S Na In S S Na In S S Na In S S Na In S S Na In S", "substrate_atoms": 147, "positions_from_the_learned_potential_A": [[-13.46, 2.59, 6.64], [-13.46, -0.0, 7.35], [-11.21, 1.3, 8.35], [-13.45, -0.0, 10.14], [-11.21, 1.29, 11.08], [-13.45, 2.59, 11.98], [-11.21, 1.29, 13.81], [-13.45, 2.59, 14.73], [-13.45, -0.0, 15.65], [-13.45, 2.59, 17.48], [-13.45, -0.0, 18.39], [-11.21, 1.29, 19.31], [-13.45, -0.0, 21.14], [-11.21, 1.29, 22.05], [-13.45, 2.59, 22.97], [-11.21, 1.29, 24.8], [-13.45, 2.59, 25.7], [-13.45, 0.01, 26.68], [-13.48, 2.59, 28.53], [-13.47, 0.06, 29.42], [-11.06, 1.3, 30.27], [-8.97, 2.59, 6.64], [-8.97, -0.0, 7.35], [-6.73, 1.3, 8.35], [-8.97, -0.0, 10.14], [-6.73, 1.29, 11.08], [-8.97, 2.59, 11.98], [-6.73, 1.29, 13.81], [-8.97, 2.59, 14.73], [-8.97, 0.0, 15.65], [-8.97, 2.59, 17.48], [-8.97, 0.0, 18.39], [-6.73, 1.29, 19.31], [-8.97, 0.0, 21.14], [-6.73, 1.29, 22.05], [-8.97, 2.59, 22.97], [-6.73, 1.29, 24.8], [-8.99, 2.6, 25.69], [-8.95, -0.0, 26.63], [-8.95, 2.6, 28.46], [-8.88, 0.02, 29.31], [-6.6, 1.38, 30.33], [-11.21, -1.29, 6.64], [-11.21, 3.88, 7.35], [-8.97, 5.18, 8.35], [-11.21, 3.88, 10.14], [-8.97, 5.18, 11.08], [-11.21, -1.29, 11.98], [-8.97, 5.18, 13.81], [-11.21, -1.29, 14.73], [-11.21, 3.88, 15.65], [-11.21, -1.29, 17.48], [-11.21, 3.88, 18.39], [-8.97, 5.18, 19.31], [-11.21, 3.88, 21.14], [-8.97, 5.18, 22.05], [-11.21, -1.29, 22.97], [-8.97, 5.18, 24.8], [-11.21, -1.3, 25.71], [-11.24, 3.88, 26.68], [-11.22, -1.24, 28.48], [-11.25, 3.89, 29.48], [-9.04, 5.28, 30.26], [-4.49, 2.59, 6.64], [-4.49, -0.0, 7.35], [-2.24, 1.3, 8.35], [-4.48, -0.0, 10.14], [-2.24, 1.29, 11.08], [-4.48, 2.59, 11.98], [-2.24, 1.29, 13.81], [-4.48, 2.59, 14.73], [-4.48, 0.0, 15.65], [-4.48, 2.59, 17.48], [-4.48, 0.0, 18.39], [-2.24, 1.29, 19.31], [-4.48, 0.0, 21.14], [-2.24, 1.29, 22.05], [-4.48, 2.59, 22.97], [-2.24, 1.29, 24.8], [-4.5, 2.57, 25.69], [-4.45, -0.01, 26.65], [-4.5, 2.6, 28.44], [-4.4, 0.01, 29.48], [-2.11, 1.39, 30.22], [-6.73, -1.29, 6.64], [-6.73, 3.88, 7.35], [-4.48, 5.18, 8.35], [-6.73, 3.88, 10.14], [-4.48, 5.18, 11.08], [-6.73, -1.29, 11.98], [-4.48, 5.18, 13.81], [-6.73, -1.29, 14.73], [-6.73, 3.88, 15.65], [-6.73, -1.29, 17.48], [-6.73, 3.88, 18.39], [-4.48, 5.18, 19.31], [-6.73, 3.88, 21.14], [-4.48, 5.18, 22.05], [-6.73, -1.29, 22.97], [-4.48, 5.18, 24.8], [-6.7, -1.29, 25.69], [-6.75, 3.88, 26.65], [-6.73, -1.27, 28.46], [-6.8, 3.9, 29.36], [-4.62, 5.16, 30.21], [-0.0, 2.59, 6.64], [-0.0, 7.77, 7.35], [-13.45, -2.59, 8.35], [-15.7, 3.88, 10.14], [-13.45, -2.59, 11.08], [-0.0, 2.59, 11.98], [-13.45, -2.59, 13.81], [0.0, 2.59, 14.73], [0.0, 0.0, 15.65], [0.0, 2.59, 17.48], [0.0, 0.0, 18.39], [-13.45, -2.59, 19.31], [0.0, 0.0, 21.14], [-13.45, -2.59, 22.05], [0.0, 2.59, 22.97], [-13.45, -2.59, 24.8], [-0.01, 2.6, 25.69], [-15.67, -3.87, 26.66], [-15.69, -1.22, 28.46], [-15.67, -3.85, 29.38], [-13.48, -2.49, 30.27], [-2.24, 6.47, 6.64], [-2.24, 3.88, 7.35], [-15.7, 1.3, 8.35], [-2.24, 3.88, 10.14], [-15.7, 1.29, 11.08], [-2.24, 6.47, 11.98], [-0.0, 5.18, 13.81], [-2.24, 6.47, 14.73], [-2.24, 3.88, 15.65], [-2.24, 6.47, 17.48], [-2.24, 3.88, 18.39], [-0.0, 5.18, 19.31], [-2.24, 3.88, 21.14], [0.0, 5.18, 22.05], [-2.24, 6.47, 22.97], [0.0, 5.18, 24.8], [-2.23, 6.48, 25.69], [-2.27, 3.88, 26.64], [-2.23, 6.49, 28.44], [-2.33, 3.91, 29.33], [-0.23, 5.29, 30.37], [-0.65, 1.58, 49.36], [-2.82, 3.53, 49.2], [-6.87, 3.53, 48.92], [-5.01, 1.59, 49.05], [-6.72, 3.53, 46.4], [-0.99, 1.58, 46.46], [-4.88, 1.59, 46.42], [-3.09, 3.53, 46.32], [-4.88, 1.59, 43.78], [-7.0, 3.52, 43.67], [-3.07, 3.52, 43.67], [-1.26, 1.56, 43.57], [-3.06, 3.53, 41.04], [-5.18, 1.57, 40.94], [-1.25, 1.58, 40.94], [-7.29, 3.5, 40.84], [-1.24, 1.59, 38.31], [-3.35, 3.52, 38.21], [-7.28, 3.52, 38.21], [-5.47, 1.56, 38.11], [-7.22, 3.53, 35.52], [-1.54, 1.55, 35.53], [-5.47, 1.55, 35.46], [-3.63, 3.5, 35.36], [-5.5, 1.57, 32.71], [-7.59, -0.44, 32.8], [-3.67, -0.34, 32.55], [-1.83, 1.58, 32.66], [-8.5, 5.47, 49.36], [-10.67, -0.35, 49.2], [-14.72, -0.36, 48.92], [-12.85, -2.3, 49.05], [-14.57, -0.36, 46.4], [-8.84, 5.47, 46.46], [-12.73, -2.3, 46.42], [-10.94, -0.36, 46.32], [-12.73, -2.29, 43.78], [-14.85, -0.37, 43.67], [-10.92, -0.36, 43.67], [-9.11, 5.44, 43.57], [-10.91, -0.35, 41.04], [-13.02, -2.31, 40.94], [-9.1, 5.46, 40.94], [-15.14, -0.38, 40.84], [-9.09, 5.48, 38.31], [-11.2, -0.37, 38.21], [-15.12, -0.36, 38.21], [-13.31, -2.33, 38.11], [-15.09, -0.39, 35.56], [-9.36, 5.42, 35.52], [-13.3, -2.35, 35.57], [-11.47, -0.4, 35.49], [-13.22, -2.27, 32.77], [-15.36, 3.6, 32.77], [-11.43, 3.52, 32.64], [-9.62, -2.31, 32.68], [-0.65, 5.47, 49.36], [-2.82, -0.35, 49.2], [-6.87, -0.36, 48.92], [-5.01, 5.47, 49.05], [-6.72, -0.36, 46.4], [-0.99, 5.47, 46.46], [-4.88, 5.47, 46.42], [-3.09, -0.36, 46.32], [-4.88, 5.48, 43.78], [-7.0, -0.37, 43.67], [-3.07, -0.36, 43.67], [-1.26, 5.44, 43.57], [-3.06, -0.35, 41.04], [-5.18, 5.46, 40.94], [-1.25, 5.46, 40.94], [-7.29, -0.38, 40.84], [-1.24, 5.48, 38.31], [-3.35, -0.37, 38.21], [-7.28, -0.36, 38.21], [-5.47, 5.44, 38.11], [-7.25, -0.4, 35.53], [-1.5, 5.48, 35.46], [-5.41, 5.46, 35.54], [-3.67, -0.38, 35.23], [-5.27, 5.36, 32.65], [-7.49, 3.54, 32.73], [-3.35, 3.59, 32.83], [-1.6, 5.5, 32.6], [-8.5, 1.58, 49.36], [-10.67, 3.53, 49.2], [-14.72, 3.53, 48.92], [-12.85, 1.59, 49.05], [-14.57, 3.53, 46.4], [-8.84, 1.58, 46.46], [-12.73, 1.59, 46.42], [-10.94, 3.53, 46.32], [-12.73, 1.59, 43.78], [-14.85, 3.52, 43.67], [-10.92, 3.52, 43.67], [-9.11, 1.56, 43.57], [-10.91, 3.53, 41.04], [-13.02, 1.57, 40.94], [-9.1, 1.58, 40.94], [-15.14, 3.5, 40.84], [-9.09, 1.59, 38.31], [-11.2, 3.52, 38.21], [-15.12, 3.52, 38.21], [-13.31, 1.56, 38.11], [-15.11, 3.54, 35.55], [-9.38, 1.59, 35.47], [-13.31, 1.61, 35.49], [-11.48, 3.54, 35.31], [-13.27, 1.55, 32.86], [-15.33, -0.45, 32.86], [-11.43, -0.39, 33.02], [-9.77, 1.51, 32.52]], "relaxed_positions_A": [[-13.46, 2.59, 6.64], [-13.46, -0.0, 7.35], [-11.21, 1.3, 8.35], [-13.45, -0.0, 10.14], [-11.21, 1.29, 11.08], [-13.45, 2.59, 11.98], [-11.21, 1.29, 13.81], [-13.45, 2.59, 14.73], [-13.45, 0.0, 15.65], [-13.45, 2.59, 17.48], [-13.45, 0.0, 18.39], [-11.21, 1.29, 19.31], [-13.45, 0.0, 21.14], [-11.21, 1.29, 22.05], [-13.45, 2.59, 22.97], [-11.21, 1.29, 24.8], [-13.45, 2.59, 25.71], [-13.45, 0.01, 26.69], [-13.47, 2.58, 28.52], [-13.46, 0.07, 29.49], [-11.03, 1.29, 30.25], [-8.97, 2.59, 6.64], [-8.97, -0.0, 7.35], [-6.73, 1.3, 8.35], [-8.97, -0.0, 10.14], [-6.73, 1.29, 11.08], [-8.97, 2.59, 11.98], [-6.73, 1.29, 13.81], [-8.97, 2.59, 14.73], [-8.97, 0.0, 15.65], [-8.97, 2.59, 17.48], [-8.97, 0.0, 18.39], [-6.73, 1.29, 19.31], [-8.97, 0.0, 21.14], [-6.73, 1.29, 22.05], [-8.97, 2.59, 22.97], [-6.73, 1.29, 24.8], [-9.0, 2.6, 25.7], [-8.94, -0.01, 26.63], [-8.95, 2.59, 28.46], [-8.86, 0.02, 29.31], [-6.62, 1.37, 30.3], [-11.21, -1.29, 6.64], [-11.21, 3.88, 7.35], [-8.97, 5.18, 8.35], [-11.21, 3.88, 10.14], [-8.97, 5.18, 11.08], [-11.21, -1.29, 11.98], [-8.97, 5.18, 13.81], [-11.21, -1.29, 14.73], [-11.21, 3.88, 15.65], [-11.21, -1.29, 17.48], [-11.21, 3.88, 18.39], [-8.97, 5.18, 19.31], [-11.21, 3.88, 21.14], [-8.97, 5.18, 22.05], [-11.21, -1.29, 22.97], [-8.97, 5.18, 24.8], [-11.21, -1.31, 25.74], [-11.24, 3.87, 26.64], [-11.21, -1.25, 28.5], [-11.25, 3.88, 29.52], [-9.03, 5.28, 30.25], [-4.49, 2.59, 6.64], [-4.49, -0.0, 7.35], [-2.24, 1.3, 8.35], [-4.48, -0.0, 10.14], [-2.24, 1.29, 11.08], [-4.48, 2.59, 11.98], [-2.24, 1.29, 13.81], [-4.48, 2.59, 14.73], [-4.48, 0.0, 15.65], [-4.48, 2.59, 17.48], [-4.48, 0.0, 18.39], [-2.24, 1.29, 19.31], [-4.48, 0.0, 21.14], [-2.24, 1.29, 22.05], [-4.48, 2.59, 22.97], [-2.24, 1.29, 24.8], [-4.5, 2.56, 25.72], [-4.44, -0.02, 26.63], [-4.51, 2.6, 28.47], [-4.4, 0.0, 29.51], [-2.09, 1.35, 30.23], [-6.73, -1.29, 6.64], [-6.73, 3.88, 7.35], [-4.48, 5.18, 8.35], [-6.73, 3.88, 10.14], [-4.48, 5.18, 11.08], [-6.73, -1.29, 11.98], [-4.48, 5.18, 13.81], [-6.73, -1.29, 14.73], [-6.73, 3.88, 15.65], [-6.73, -1.29, 17.48], [-6.73, 3.88, 18.39], [-4.48, 5.18, 19.31], [-6.73, 3.88, 21.14], [-4.48, 5.18, 22.05], [-6.73, -1.29, 22.97], [-4.48, 5.18, 24.8], [-6.69, -1.29, 25.7], [-6.75, 3.88, 26.64], [-6.75, -1.29, 28.44], [-6.81, 3.89, 29.37], [-4.7, 5.19, 30.23], [-0.0, 2.59, 6.64], [-0.0, 7.77, 7.35], [-13.45, -2.59, 8.35], [-15.7, 3.88, 10.14], [-13.45, -2.59, 11.08], [0.0, 2.59, 11.98], [-13.45, -2.59, 13.81], [0.0, 2.59, 14.73], [0.0, 0.0, 15.65], [0.0, 2.59, 17.48], [0.0, 0.0, 18.39], [-13.45, -2.59, 19.31], [0.0, 0.0, 21.14], [-13.45, -2.59, 22.05], [0.0, 2.59, 22.97], [-13.45, -2.59, 24.8], [-0.02, 2.61, 25.75], [-15.67, -3.88, 26.66], [-15.67, -1.24, 28.51], [-15.66, -3.86, 29.38], [-13.49, -2.51, 30.26], [-2.24, 6.47, 6.64], [-2.24, 3.88, 7.35], [-15.7, 1.3, 8.35], [-2.24, 3.88, 10.14], [-15.7, 1.29, 11.08], [-2.24, 6.47, 11.98], [0.0, 5.18, 13.81], [-2.24, 6.47, 14.73], [-2.24, 3.88, 15.65], [-2.24, 6.47, 17.48], [-2.24, 3.88, 18.39], [0.0, 5.18, 19.31], [-2.24, 3.88, 21.14], [0.0, 5.18, 22.05], [-2.24, 6.47, 22.97], [0.0, 5.18, 24.8], [-2.23, 6.46, 25.72], [-2.3, 3.87, 26.64], [-2.24, 6.49, 28.47], [-2.37, 3.91, 29.46], [-0.19, 5.31, 30.39], [-0.6, 1.61, 49.32], [-2.76, 3.55, 49.17], [-6.81, 3.55, 48.89], [-4.95, 1.61, 49.02], [-6.67, 3.55, 46.37], [-0.94, 1.61, 46.43], [-4.83, 1.61, 46.39], [-3.04, 3.55, 46.29], [-4.83, 1.61, 43.74], [-6.95, 3.54, 43.64], [-3.02, 3.54, 43.64], [-1.21, 1.58, 43.54], [-3.01, 3.56, 41.01], [-5.12, 1.6, 40.91], [-1.2, 1.6, 40.91], [-7.24, 3.52, 40.81], [-1.19, 1.61, 38.28], [-3.3, 3.54, 38.18], [-7.22, 3.54, 38.17], [-5.41, 1.58, 38.07], [-7.21, 3.54, 35.53], [-1.54, 1.58, 35.47], [-5.43, 1.59, 35.38], [-3.61, 3.53, 35.24], [-5.52, 1.59, 32.69], [-7.59, -0.42, 32.77], [-3.68, -0.3, 32.47], [-1.79, 1.57, 32.66], [-8.45, 5.49, 49.32], [-10.61, -0.33, 49.17], [-14.66, -0.34, 48.89], [-12.8, -2.28, 49.02], [-14.52, -0.33, 46.37], [-8.79, 5.49, 46.43], [-12.68, -2.28, 46.39], [-10.89, -0.34, 46.29], [-12.68, -2.27, 43.74], [-14.79, -0.35, 43.64], [-10.87, -0.34, 43.64], [-9.06, 5.46, 43.54], [-10.86, -0.33, 41.01], [-12.97, -2.29, 40.91], [-9.05, 5.48, 40.91], [-15.08, -0.36, 40.81], [-9.03, 5.5, 38.28], [-11.15, -0.35, 38.18], [-15.07, -0.34, 38.17], [-13.26, -2.3, 38.07], [-15.06, -0.37, 35.57], [-9.34, 5.44, 35.47], [-13.26, -2.33, 35.52], [-11.46, -0.38, 35.44], [-13.26, -2.26, 32.78], [-15.35, 3.63, 32.75], [-11.43, 3.55, 32.5], [-9.63, -2.28, 32.66], [-0.6, 5.49, 49.32], [-2.76, -0.33, 49.17], [-6.81, -0.34, 48.89], [-4.95, 5.49, 49.02], [-6.67, -0.33, 46.37], [-0.94, 5.49, 46.43], [-4.83, 5.49, 46.39], [-3.04, -0.34, 46.29], [-4.83, 5.5, 43.74], [-6.95, -0.35, 43.64], [-3.02, -0.34, 43.64], [-1.21, 5.46, 43.54], [-3.01, -0.33, 41.01], [-5.12, 5.48, 40.91], [-1.2, 5.48, 40.91], [-7.24, -0.36, 40.81], [-1.19, 5.5, 38.28], [-3.3, -0.35, 38.18], [-7.22, -0.34, 38.17], [-5.41, 5.46, 38.07], [-7.22, -0.37, 35.53], [-1.49, 5.49, 35.4], [-5.37, 5.47, 35.45], [-3.65, -0.35, 35.21], [-5.33, 5.43, 32.69], [-7.49, 3.57, 32.7], [-3.3, 3.63, 32.57], [-1.57, 5.56, 32.6], [-8.45, 1.61, 49.32], [-10.61, 3.55, 49.17], [-14.66, 3.55, 48.89], [-12.8, 1.61, 49.02], [-14.52, 3.55, 46.37], [-8.79, 1.61, 46.43], [-12.68, 1.61, 46.39], [-10.89, 3.55, 46.29], [-12.68, 1.61, 43.74], [-14.79, 3.54, 43.64], [-10.87, 3.54, 43.64], [-9.06, 1.58, 43.54], [-10.86, 3.56, 41.01], [-12.97, 1.6, 40.91], [-9.05, 1.6, 40.91], [-15.08, 3.52, 40.81], [-9.03, 1.61, 38.28], [-11.15, 3.54, 38.18], [-15.07, 3.54, 38.17], [-13.26, 1.58, 38.07], [-15.1, 3.56, 35.56], [-9.37, 1.61, 35.41], [-13.27, 1.63, 35.44], [-11.47, 3.56, 35.27], [-13.3, 1.57, 32.86], [-15.34, -0.44, 32.85], [-11.46, -0.37, 32.94], [-9.77, 1.52, 32.53]], "largest_force_eV_per_A": 0.06}, "run_times": ["structure search with the learned potential PET-MAD and D3 (259 atoms): 404 s on 16 vCPUs (AMD EPYC).", "r²SCAN+rVV10 potentials and edges of a bulk crystal in our DFT code, 2 runs (3 to 4 atoms): 4 s each on 16 vCPUs (AMD EPYC).", "HSE06 band edges of a bulk crystal in our DFT code, 2 runs (3 to 4 atoms): 7 to 9 s each on 16 vCPUs (AMD EPYC).", "r²SCAN+rVV10 relaxation of a slab in our DFT code, 3 runs (112 to 259 atoms): 48 to 1,210 s each on 16 vCPUs (AMD EPYC, Intel Xeon).", "r²SCAN+rVV10 single point of a slab in our DFT code (259 atoms): 362 s on 60 vCPUs (Intel Xeon).", "r²SCAN+rVV10 single point of a slab in our DFT code, 2 runs (112 to 147 atoms): 110 to 168 s each on 16 vCPUs (AMD EPYC, Intel Xeon)."]}